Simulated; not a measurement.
{"series": "Wet etching by HF with HCl, with 3 further water molecules: Si–OSiH₃, with OSiH₃ or CH₃ on the centre", "what_changes": "the number of CH₃ groups on the centre", "about": "These values are gathered from the members' own records, and the series may have further members that aren't given here. A pair of members is compared in the methods that have both. The methods disagree on it if two put it in opposite orders, each by more than any stated margin, and it's otherwise too close to tell if one is within that margin. Signs are counted likewise. A percentage is null where the mean size is within the margin. Agreement between methods doesn't show that they're right.", "quantities": [{"quantity": "the free-energy barrier at 25 °C, in kJ/mol, as the largest rise from the separate reactants, their complex or an intermediate", "methods_and_checks": ["Each cluster is a free molecule, whose name gives the bond that breaks after a dash, or as atoms 1 and 2 of its SMILES, and one step's rate isn't a film's etch rate. The functionals' values are def2-TZVPD single points by PySCF 2.15.1, in SMD water unless another continuum is named, on B3LYP-D4's structures, which a learned potential proposed, and with B3LYP-D4's vibrations. Any CCSD(T) is Psi4 1.11's DLPNO, with MP2's correction to the basis limit and ωB97M-V's solvation. The separate reactants are the cluster alone, and the etchant with its waters, each at 1 mol/L but for water, which is pure. Every method's barrier is along the path whose top is the lowest found by ωB97M-V, though it may start from a minimum beside that path, and every method's highest free energy is on that same path, which needn't be the lowest by the other methods. These calculations missed their check against measurements. ωB97M-V's barriers are 13 kJ/mol (17%) off on average for molecules in water, and order 49 of 53 clearly different pairs rightly, but its differences are about as far off as the measured ones are large. Against films' etch rates it's 27 kJ/mol (30%) off for Si, Ge and their compounds, and 44 (54%) too low for metals' oxides. It orders only 24 of 35 clear pairs of films rightly, and wrongly makes nitride faster than silica in dilute HF, and Ge slower than Si in H₂O₂.", "The etchant's parts start together, and the cost of bringing them together from a dilute bath is left out."], "members": [{"member": "Si(OSiH₃)₃–OSiH₃", "note": "Associative. Its zero leaves out the coming together of Cl⁻, H₃O⁺ and HF from a dilute bath, whose free energy is +45 kJ/mol by ωB97M-V at 1 mol/L, from three waters round each.", "ωB97M-V": 67.4, "PBE0-D3(BJ)": 77.6, "r²SCAN-D4": 67.7, "LC-ωPBE-D3(BJ)": 73.0, "ωB97M-V in C-PCM": 83.1}, {"member": "Si(OSiH₃)₂(CH₃)–OSiH₃", "note": "Associative. Its zero leaves out the coming together of Cl⁻, H₃O⁺ and HF from a dilute bath, whose free energy is +45 kJ/mol by ωB97M-V at 1 mol/L, from three waters round each.", "ωB97M-V": 75.4, "PBE0-D3(BJ)": 85.5, "r²SCAN-D4": 76.2, "LC-ωPBE-D3(BJ)": 81.5, "ωB97M-V in C-PCM": 84.2}, {"member": "Si(OSiH₃)(CH₃)₂–OSiH₃", "note": "Associative. Its zero leaves out the coming together of Cl⁻, H₃O⁺ and HF from a dilute bath, whose free energy is +45 kJ/mol by ωB97M-V at 1 mol/L, from three waters round each.", "ωB97M-V": 76.5, "PBE0-D3(BJ)": 83.5, "r²SCAN-D4": 77.7, "LC-ωPBE-D3(BJ)": 80.9, "ωB97M-V in C-PCM": 81.8}, {"member": "Si(CH₃)₃–OSiH₃", "note": "Direct. Its zero leaves out the coming together of Cl⁻, H₃O⁺ and HF from a dilute bath, whose free energy is +45 kJ/mol by ωB97M-V at 1 mol/L, from three waters round each.", "ωB97M-V": 79.8, "PBE0-D3(BJ)": 87.4, "r²SCAN-D4": 86.6, "LC-ωPBE-D3(BJ)": 84.3, "ωB97M-V in C-PCM": 80.8}], "agreement": {"margin": 4.0, "all methods": {"on_each_member's_sign": {"agree": 4, "disagree": 0}, "on_each_pair's_order": {"agree": 0, "disagree": 0, "too_close_to_tell": 6}}, "PBE0-D3(BJ) against ωB97M-V": {"on_each_member's_sign": {"agree": 4, "disagree": 0}, "on_each_pair's_order": {"agree": 3, "disagree": 0, "too_close_to_tell": 3}, "mean_difference": 8.72, "mean_absolute_difference_as_percent_of_the_mean_size": 11.7, "mean_absolute_difference_in_changes_between_members_as_percent_of_their_mean_size": 31.6}, "r²SCAN-D4 against ωB97M-V": {"on_each_member's_sign": {"agree": 4, "disagree": 0}, "on_each_pair's_order": {"agree": 4, "disagree": 0, "too_close_to_tell": 2}, "mean_difference": 2.27, "mean_absolute_difference_as_percent_of_the_mean_size": 3.0, "mean_absolute_difference_in_changes_between_members_as_percent_of_their_mean_size": 52.0}, "LC-ωPBE-D3(BJ) against ωB97M-V": {"on_each_member's_sign": {"agree": 4, "disagree": 0}, "on_each_pair's_order": {"agree": 3, "disagree": 0, "too_close_to_tell": 3}, "mean_difference": 5.15, "mean_absolute_difference_as_percent_of_the_mean_size": 6.9, "mean_absolute_difference_in_changes_between_members_as_percent_of_their_mean_size": 16.2}, "ωB97M-V in C-PCM against ωB97M-V": {"on_each_member's_sign": {"agree": 4, "disagree": 0}, "on_each_pair's_order": {"agree": 0, "disagree": 0, "too_close_to_tell": 6}, "mean_difference": 7.7, "mean_absolute_difference_as_percent_of_the_mean_size": 10.3, "mean_absolute_difference_in_changes_between_members_as_percent_of_their_mean_size": 124.3}}}, {"quantity": "the path's highest free energy above the separate reactants at 25 °C, in kJ/mol", "methods_and_checks": ["Each cluster is a free molecule, whose name gives the bond that breaks after a dash, or as atoms 1 and 2 of its SMILES, and one step's rate isn't a film's etch rate. The functionals' values are def2-TZVPD single points by PySCF 2.15.1, in SMD water unless another continuum is named, on B3LYP-D4's structures, which a learned potential proposed, and with B3LYP-D4's vibrations. Any CCSD(T) is Psi4 1.11's DLPNO, with MP2's correction to the basis limit and ωB97M-V's solvation. The separate reactants are the cluster alone, and the etchant with its waters, each at 1 mol/L but for water, which is pure. Every method's barrier is along the path whose top is the lowest found by ωB97M-V, though it may start from a minimum beside that path, and every method's highest free energy is on that same path, which needn't be the lowest by the other methods. These calculations missed their check against measurements. ωB97M-V's barriers are 13 kJ/mol (17%) off on average for molecules in water, and order 49 of 53 clearly different pairs rightly, but its differences are about as far off as the measured ones are large. Against films' etch rates it's 27 kJ/mol (30%) off for Si, Ge and their compounds, and 44 (54%) too low for metals' oxides. It orders only 24 of 35 clear pairs of films rightly, and wrongly makes nitride faster than silica in dilute HF, and Ge slower than Si in H₂O₂.", "The etchant's parts start together, and the cost of bringing them together from a dilute bath is left out."], "members": [{"member": "Si(OSiH₃)₃–OSiH₃", "ωB97M-V": 67.4, "PBE0-D3(BJ)": 77.6, "r²SCAN-D4": 67.7, "LC-ωPBE-D3(BJ)": 73.0, "ωB97M-V in C-PCM": 83.1}, {"member": "Si(OSiH₃)₂(CH₃)–OSiH₃", "ωB97M-V": 75.4, "PBE0-D3(BJ)": 85.5, "r²SCAN-D4": 76.2, "LC-ωPBE-D3(BJ)": 81.5, "ωB97M-V in C-PCM": 84.2}, {"member": "Si(OSiH₃)(CH₃)₂–OSiH₃", "ωB97M-V": 76.5, "PBE0-D3(BJ)": 83.5, "r²SCAN-D4": 77.7, "LC-ωPBE-D3(BJ)": 80.9, "ωB97M-V in C-PCM": 81.8}, {"member": "Si(CH₃)₃–OSiH₃", "ωB97M-V": 79.8, "PBE0-D3(BJ)": 87.4, "r²SCAN-D4": 86.6, "LC-ωPBE-D3(BJ)": 84.3, "ωB97M-V in C-PCM": 80.8}], "agreement": {"margin": 4.0, "all methods": {"on_each_member's_sign": {"agree": 4, "disagree": 0}, "on_each_pair's_order": {"agree": 0, "disagree": 0, "too_close_to_tell": 6}}, "PBE0-D3(BJ) against ωB97M-V": {"on_each_member's_sign": {"agree": 4, "disagree": 0}, "on_each_pair's_order": {"agree": 3, "disagree": 0, "too_close_to_tell": 3}, "mean_difference": 8.72, "mean_absolute_difference_as_percent_of_the_mean_size": 11.7, "mean_absolute_difference_in_changes_between_members_as_percent_of_their_mean_size": 31.6}, "r²SCAN-D4 against ωB97M-V": {"on_each_member's_sign": {"agree": 4, "disagree": 0}, "on_each_pair's_order": {"agree": 4, "disagree": 0, "too_close_to_tell": 2}, "mean_difference": 2.27, "mean_absolute_difference_as_percent_of_the_mean_size": 3.0, "mean_absolute_difference_in_changes_between_members_as_percent_of_their_mean_size": 52.0}, "LC-ωPBE-D3(BJ) against ωB97M-V": {"on_each_member's_sign": {"agree": 4, "disagree": 0}, "on_each_pair's_order": {"agree": 3, "disagree": 0, "too_close_to_tell": 3}, "mean_difference": 5.15, "mean_absolute_difference_as_percent_of_the_mean_size": 6.9, "mean_absolute_difference_in_changes_between_members_as_percent_of_their_mean_size": 16.2}, "ωB97M-V in C-PCM against ωB97M-V": {"on_each_member's_sign": {"agree": 4, "disagree": 0}, "on_each_pair's_order": {"agree": 0, "disagree": 0, "too_close_to_tell": 6}, "mean_difference": 7.7, "mean_absolute_difference_as_percent_of_the_mean_size": 10.3, "mean_absolute_difference_in_changes_between_members_as_percent_of_their_mean_size": 124.3}}}]}